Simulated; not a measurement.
{"material": "R-3m Bi(0001) on R-3m KSmS₂(10-11)", "family": "metals on semiconductors and insulators", "design": {"substrate": "KSmS2", "film": "Bi", "fit": 1}, "method": "One abrupt interface between two stoichiometric slabs in vacuum, at 0 K, with the film strained to the substrate. Indices are on the axes of each space group's standard setting. Each crystal was relaxed beforehand in r²SCAN+rVV10 in VASP. The learned potential PET-MAD ranked its faces and endings, and with D3 chose the arrangement, and but for magnetic metals and some other magnets set the film's thinning and inner displacements and each slab's far face, which DFT holds as they are. r²SCAN+rVV10 in our DFT code (PAW, 480 eV, dipole correction) relaxed up to 6 Å on each side of the interface, and the same atoms of each slab alone, for up to three pairs of endings. The values are those of the pair with the highest work of separation less the cost of its two cuts, which is the potential's less what the bare slabs gain in DFT. Band edges are those of the unstrained bulk crystals in HSE06, plus any spin–orbit shift from r²SCAN in VASP, lined up by the atoms' potentials in each slab's middle, and followed to the interface along any field there.", "check_against_measurements": {"summary": "The barriers were compared with published measurements on 249 pairs, whatever face was measured and with a pair's two barriers related by its measured gap, and were 0.45 eV off for electrons and 0.53 for holes (root mean square), with the largest misses on wide gaps. Their differences between two substrates under one metal beat predicting none, though for electrons only narrowly without the gaps of over 5 eV, but those between two metals on one substrate didn't: they were 0.44 eV off against 0.38, though 70% of those measured at 0.2 eV or more had the right sign. The works were compared with those of 62 pairs, mostly from liquid drops on ceramics or glass and then raised by 28% (the median by which the solid metals' calculated surface energies exceed their liquids' measured surface tensions), and were 0.76 J/m² too high on average, most of all on nitrides, SiC and diamond, and their differences were worse than predicting none (1.04 against 0.54 J/m²). The dipole is unchecked. Where two metals' barriers were calculated to differ by 0.65 eV or more, the measured difference was typically a third of that, so a ranking of metals is the calculation's, and may not hold in real contacts. The 25 electron barriers that were calculated at 0.6 eV or less, with 1.5 eV or more for holes, were 0.5 eV too low on average. About a fifth of the library was added after this comparison: most of its magnets, ordered alloys and semimetals, every crystal of over 24 atoms, and those with Pr, Nd or a noble gas. Eleven electron barriers with those metals, seven of them Cr's, were then 0.77 eV off, or 0.43 without Cr on BN, which was 2.2 eV too low. Three more were stopped unfinished.", "properties": {"electron barrier": {"bar": "missed, with an error in a change of substrate of 0.63 eV, against a bar of 0.40 and 1.31 for predicting no change", "least_change_taken_as_resolved": "0.65 eV"}, "hole barrier": {"bar": "missed, with an error in a change of substrate of 0.80 eV, against a bar of 0.40 and 1.71 for predicting no change", "least_change_taken_as_resolved": "0.8 eV"}}, "failed": {"a barrier's change between two metals on one substrate": "an error of 0.44 eV, against a bar of 0.40 and 0.38 for predicting no change", "work of separation": "an error in a change of 1.04 J/m², against a bar of 0.45 and 0.54 for predicting no change"}}, "known_limit": "Against measurements of liquid metals on crystals with a gap, this method's works of separation did worse than predicting no change. They are those of ideal, clean faces, and can be many times the measured ones, above all on diamond, SiC and nitrides. Where our DFT code holds a lanthanide's 4f shell in the core, it uses pslibrary's PAW files with an added f projector. That projector was set by agreement with VASP, so a repeat in VASP isn't wholly independent.", "warnings": ["The 4f electrons of Sm are held in the core, as for a trivalent atom, by pslibrary's PAW files with an added f projector that was set by agreement with VASP.", "Nothing tests how far the two crystals would react in time, or whether this interface could be grown. Other faces, endings or oxygen contents can give very different values."], "caution": "Some of these results are doubtful; see the notes after them.", "substrate": {"formula": "KSmS2", "space_group": "R-3m", "lattice_lengths_A": [4.114, 4.114, 21.859], "face": "(10-11)", "cells_in_the_ending": 2, "outer_planes_before_relaxing": "K, S₂ at 0.8 Å, Sm₂ at 1.8 Å, S₂ at 2.7 Å", "on_the_relaxed_bare_face": "each element's outermost atom lies at a depth of 0.0 Å for K, 0.8 Å for S and 1.9 Å for Sm", "hse06_gap_eV": 3.09, "r2scan_rvv10_gap_without_spin_orbit_coupling_eV": 2.55, "spin_orbit_coupling_included": true, "bare_ionisation_energy_eV": 5.13, "bare_electron_affinity_eV": 2.04}, "film": {"formula": "Bi", "space_group": "R-3m", "lattice_lengths_A": [4.524, 4.524, 12.052], "face": "(0001)", "cells_in_the_ending": 1, "outer_planes_before_relaxing": "Bi, Bi at 1.6 Å", "note": "The lattice lengths are the unstrained crystal's, and the bare levels the strained film's.", "bare_work_function_eV": 4.08}, "fit": "7 cells of Bi(0001) on 4 of KSmS₂(10-11), with [10-10] along [01-1-1], in 121.5 Å² and 138 atoms; the film is strained by +1.2% and −3.2% in the plane and +1.6% along its normal", "values": {"electron_barrier_eV": 1.13, "hole_barrier_eV": 1.96, "work_of_separation_J_per_m2": 0.28, "shortest_distance_across_A": 3.16, "interface_dipole_eV": 0.9}, "standard_errors": {}, "definitions": {"electron_barrier_eV": "The substrate's conduction edge less the Fermi level.", "hole_barrier_eV": "The Fermi level less the substrate's valence edge.", "work_of_separation_J_per_m2": "The energy to part the interface into two relaxed slabs, with the film still strained.", "shortest_distance_across_A": "The shortest distance between an atom of the substrate and one of the film.", "interface_dipole_eV": "How far joining raises the film's levels against the substrate's, from where a common vacuum level puts them."}, "search": ["the learned potential PET-MAD, with D3's dispersion, relaxed 32 placings, and has a work of separation of 0.29 J/m² for this one", "KSmS₂(10-11) is made neutral by a partly filled outer plane, and ends, before relaxing and in 2 cells of its face, in K, S₂ at 0.8 Å, Sm₂ at 1.8 Å, S₂ at 2.7 Å", "Bi ends, before relaxing and in one cell of its face, in Bi, Bi at 1.6 Å", "the potential has no spin, and was given Y in place of Sm"], "other_endings": [], "bonding": "shortest distance across 3.16 Å (Bi–S, the film's atom first); contacts within 1.17 times their covalent radii and 0.7 Å of both atoms' shortest: Bi–K 5.8 per nm² at 3.22–3.84 Å, Bi–Sm 1.6 per nm² at 3.78–3.90 Å", "structure": {"cell_A": [[-2.057, 7.383, 0.0], [-14.4, -7.383, 0.0], [0.0, 0.0, 46.08]], "symbols": "K S S Sm Sm S S K K S S Sm Sm S S K K S S Sm Sm S S K K S S Sm Sm S S K K S S Sm Sm S S K K S S Sm Sm S S K K S S Sm Sm S S K K S S Sm Sm S S K K S S Sm Sm S S K K S S Sm Sm S S K K S S Sm Sm S S K K S S Sm Sm S S K Bi Bi Bi Bi Bi Bi Bi Bi Bi Bi Bi Bi Bi Bi Bi Bi Bi Bi Bi Bi Bi Bi Bi Bi Bi Bi Bi Bi Bi Bi Bi Bi Bi Bi Bi Bi Bi Bi Bi Bi Bi Bi", "substrate_atoms": 96, "positions_from_the_learned_potential_A": [[-6.2, 4.34, 6.59], [-2.1, -0.94, 7.47], [-6.13, -0.88, 7.43], [-8.25, 0.37, 8.48], [-4.1, 0.46, 8.53], [-6.19, 2.23, 9.21], [-2.04, 2.16, 9.27], [-4.06, 4.5, 9.96], [-6.22, -2.87, 9.94], [-2.05, 6.84, 10.96], [-4.13, -0.54, 10.97], [-6.17, 1.17, 11.79], [-2.05, 1.15, 11.8], [-4.11, 2.8, 12.67], [-8.23, 2.8, 12.67], [-2.06, 5.09, 13.5], [-6.17, 5.09, 13.5], [-6.17, -0.0, 14.33], [-2.06, -0.0, 14.33], [-4.11, 1.68, 15.25], [-8.23, 1.68, 15.25], [-2.06, 3.37, 16.18], [-6.17, 3.37, 16.18], [-6.17, -1.72, 17.01], [-4.11, 5.66, 17.01], [-4.11, 0.57, 17.84], [-8.23, 0.57, 17.84], [-2.06, 2.26, 18.77], [-6.17, 2.26, 18.77], [-8.23, 3.95, 19.7], [-4.11, 3.95, 19.7], [-4.11, -1.15, 20.53], [-2.06, 6.24, 20.53], [-2.06, 1.14, 21.36], [-6.17, 1.14, 21.36], [-8.22, 2.78, 22.23], [-4.11, 2.79, 22.23], [-6.17, 4.47, 23.09], [-2.07, 4.48, 23.11], [-2.01, -0.56, 24.08], [-6.25, -0.6, 23.99], [-8.22, 1.72, 24.75], [-4.09, 1.74, 24.77], [-6.17, 3.44, 25.56], [-2.04, 3.55, 25.61], [-4.16, 4.87, 26.59], [-6.18, -2.56, 26.51], [-4.47, -0.17, 27.12], [-12.37, -3.05, 6.59], [-10.33, -0.94, 7.47], [-14.36, -0.88, 7.43], [-14.42, -7.01, 8.48], [-12.33, 0.46, 8.53], [-12.36, -5.15, 9.21], [-10.26, 2.16, 9.27], [-10.24, -2.88, 9.96], [-14.45, -2.87, 9.94], [-8.22, -0.54, 10.96], [-12.35, -0.54, 10.97], [-12.35, -6.21, 11.79], [-10.28, 1.15, 11.8], [-10.29, -4.58, 12.67], [-14.4, -4.58, 12.67], [-8.23, -2.29, 13.5], [-12.34, -2.29, 13.5], [-14.4, -0.0, 14.33], [-10.29, -0.0, 14.33], [-12.34, 1.68, 15.25], [-14.4, -5.7, 15.25], [-8.23, -4.01, 16.18], [-12.34, -4.01, 16.18], [-14.4, -1.72, 17.01], [-10.29, -1.72, 17.01], [-12.34, 0.57, 17.84], [-14.4, -6.81, 17.84], [-10.29, 2.26, 18.77], [-12.34, -5.12, 18.77], [-14.4, -3.43, 19.7], [-10.29, -3.43, 19.7], [-12.34, -1.15, 20.53], [-8.23, -1.15, 20.53], [-10.29, 1.14, 21.36], [-12.34, -6.24, 21.36], [-14.41, -4.59, 22.23], [-10.29, -4.61, 22.21], [-12.34, -2.91, 23.07], [-8.23, -2.93, 23.07], [-10.23, -0.6, 24.03], [-14.47, -0.57, 24.05], [-14.43, -5.6, 24.77], [-12.35, 1.69, 24.75], [-12.36, -3.93, 25.51], [-8.22, -3.94, 25.53], [-10.27, -2.56, 26.52], [-14.33, -2.48, 26.57], [-12.27, -0.26, 27.18], [-1.12, 1.22, 39.49], [-3.64, 1.91, 37.86], [-2.86, -0.57, 35.29], [-0.97, 1.18, 33.67], [-4.65, -2.37, 31.07], [-2.56, -0.63, 29.69], [-5.53, 0.17, 39.49], [-8.05, 0.86, 37.86], [-7.27, -1.63, 35.29], [-5.38, 0.11, 33.67], [-9.01, -3.36, 31.18], [-7.17, -1.65, 29.44], [-4.36, 4.39, 39.49], [-4.81, -2.3, 37.86], [-6.1, 2.59, 35.29], [-4.21, 4.33, 33.67], [-7.84, 0.82, 31.13], [-5.98, 2.54, 29.45], [-9.94, -0.89, 39.49], [-12.45, -0.19, 37.86], [-11.68, -2.68, 35.29], [-9.79, -0.93, 33.67], [-13.51, -4.5, 31.18], [-11.54, -2.8, 29.57], [-8.76, 3.33, 39.49], [-9.22, -3.36, 37.86], [-10.51, 1.54, 35.29], [-8.61, 3.28, 33.67], [-12.26, -0.24, 31.12], [-10.34, 1.57, 29.55], [-14.35, -1.94, 39.49], [-2.46, 6.13, 37.86], [-1.69, 3.64, 35.29], [-14.18, -1.99, 33.68], [-3.48, 1.89, 31.15], [-1.56, 3.54, 29.44], [-11.12, -5.11, 39.49], [-13.63, -4.41, 37.86], [-14.91, 0.48, 35.29], [-10.96, -5.16, 33.67], [-2.14, 5.97, 31.17], [-14.82, 0.46, 29.54]], "relaxed_positions_A": [[-6.2, 4.34, 6.59], [-2.1, -0.94, 7.47], [-6.13, -0.88, 7.43], [-8.25, 0.37, 8.48], [-4.1, 0.46, 8.53], [-6.19, 2.23, 9.21], [-2.04, 2.16, 9.27], [-4.06, 4.5, 9.96], [-6.22, -2.87, 9.94], [-2.05, 6.84, 10.96], [-4.13, -0.54, 10.97], [-6.17, 1.17, 11.79], [-2.05, 1.15, 11.8], [-4.11, 2.8, 12.67], [-8.23, 2.8, 12.67], [-2.06, 5.09, 13.5], [-6.17, 5.09, 13.5], [-6.17, -0.0, 14.33], [-2.06, -0.0, 14.33], [-4.11, 1.68, 15.25], [-8.23, 1.68, 15.25], [-2.06, 3.37, 16.18], [-6.17, 3.37, 16.18], [-6.17, -1.72, 17.01], [-4.11, 5.66, 17.01], [-4.11, 0.57, 17.84], [-8.23, 0.57, 17.84], [-2.06, 2.26, 18.77], [-6.17, 2.26, 18.77], [-8.23, 3.95, 19.7], [-4.11, 3.95, 19.7], [-4.11, -1.15, 20.53], [-2.06, 6.24, 20.53], [-2.06, 1.14, 21.36], [-6.17, 1.14, 21.36], [-8.22, 2.8, 22.29], [-4.11, 2.82, 22.28], [-6.16, 4.54, 23.18], [-2.06, 4.55, 23.19], [-2.01, -0.54, 24.17], [-6.22, -0.57, 24.05], [-8.21, 1.71, 24.85], [-4.08, 1.74, 24.87], [-6.16, 3.48, 25.69], [-2.04, 3.6, 25.74], [-4.17, 4.98, 26.75], [-6.18, -2.46, 26.62], [-4.53, -0.09, 27.24], [-12.37, -3.05, 6.59], [-10.33, -0.94, 7.47], [-14.36, -0.88, 7.43], [-14.42, -7.01, 8.48], [-12.33, 0.46, 8.53], [-12.36, -5.15, 9.21], [-10.26, 2.16, 9.27], [-10.24, -2.88, 9.96], [-14.45, -2.87, 9.94], [-8.22, -0.54, 10.96], [-12.35, -0.54, 10.97], [-12.35, -6.21, 11.79], [-10.28, 1.15, 11.8], [-10.29, -4.58, 12.67], [-14.4, -4.58, 12.67], [-8.23, -2.29, 13.5], [-12.34, -2.29, 13.5], [-14.4, -0.0, 14.33], [-10.29, -0.0, 14.33], [-12.34, 1.68, 15.25], [-14.4, -5.7, 15.25], [-8.23, -4.01, 16.18], [-12.34, -4.01, 16.18], [-14.4, -1.72, 17.01], [-10.29, -1.72, 17.01], [-12.34, 0.57, 17.84], [-14.4, -6.81, 17.84], [-10.29, 2.26, 18.77], [-12.34, -5.12, 18.77], [-14.4, -3.43, 19.7], [-10.29, -3.43, 19.7], [-12.34, -1.15, 20.53], [-8.23, -1.15, 20.53], [-10.29, 1.14, 21.36], [-12.34, -6.24, 21.36], [-14.41, -4.57, 22.29], [-10.29, -4.58, 22.26], [-12.34, -2.84, 23.17], [-8.23, -2.88, 23.16], [-10.22, -0.57, 24.09], [-14.47, -0.53, 24.12], [-14.43, -5.6, 24.88], [-12.35, 1.69, 24.85], [-12.35, -3.88, 25.66], [-8.22, -3.92, 25.67], [-10.24, -2.43, 26.64], [-14.33, -2.37, 26.73], [-12.25, -0.2, 27.26], [-1.13, 1.25, 39.5], [-3.65, 1.94, 37.87], [-2.88, -0.54, 35.3], [-0.99, 1.2, 33.67], [-4.65, -2.33, 31.09], [-2.53, -0.6, 29.72], [-5.54, 0.2, 39.5], [-8.06, 0.89, 37.87], [-7.28, -1.6, 35.3], [-5.39, 0.14, 33.68], [-9.04, -3.37, 31.24], [-7.23, -1.63, 29.49], [-4.37, 4.42, 39.5], [-4.82, -2.27, 37.87], [-6.11, 2.62, 35.3], [-4.22, 4.36, 33.67], [-7.82, 0.86, 31.19], [-5.97, 2.57, 29.48], [-9.95, -0.86, 39.5], [-12.46, -0.16, 37.87], [-11.69, -2.65, 35.3], [-9.8, -0.9, 33.68], [-13.53, -4.5, 31.26], [-11.57, -2.85, 29.6], [-8.78, 3.36, 39.5], [-9.23, -3.33, 37.87], [-10.52, 1.57, 35.3], [-8.62, 3.3, 33.67], [-12.26, -0.22, 31.1], [-10.3, 1.61, 29.57], [-14.36, -1.91, 39.5], [-2.47, 6.16, 37.87], [-1.7, 3.67, 35.3], [-14.19, -1.96, 33.69], [-3.49, 1.9, 31.22], [-1.56, 3.52, 29.49], [-11.13, -5.08, 39.5], [-13.64, -4.38, 37.87], [-14.92, 0.51, 35.3], [-10.97, -5.14, 33.67], [-2.12, 5.97, 31.22], [-14.86, 0.49, 29.55]], "largest_force_eV_per_A": 0.043}, "notes_on_the_results": {"warnings": ["KSmS₂'s bare levels, and so the dipole, are those of its partly filled plane, and may be far from a real surface's. So may the line-up, where the crystals hardly bond.", "Bi has few states at its Fermi level, which its faces, strain or doping can therefore move, and it's calculated without spin–orbit coupling."]}, "run_times": ["structure search with the learned potential PET-MAD and D3 (138 atoms): 202 s on 16 vCPUs (AMD EPYC).", "r²SCAN+rVV10 potentials and edges of a bulk crystal in our DFT code (4 atoms): 5 s on 16 vCPUs (AMD EPYC).", "HSE06 band edges of a bulk crystal in our DFT code (4 atoms): 26 s on 16 vCPUs (Intel Xeon).", "r²SCAN+rVV10 relaxation of a slab in our DFT code, 3 runs (42 to 138 atoms): 88 to 490 s each on 16 vCPUs (AMD EPYC, Intel Xeon).", "r²SCAN+rVV10 single point of a slab in our DFT code (138 atoms): 842 s on 60 vCPUs (Intel Xeon).", "r²SCAN+rVV10 single point of a slab in our DFT code, 2 runs (42 to 96 atoms): 118 to 531 s each on 16 vCPUs (Intel Xeon)."]}